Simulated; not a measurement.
{"series": "On bare monoclinic HfO₂(-111), a reagent hands one F to one Hf atom, while the rest of it bonds to an O atom", "what_changes": "the reagent", "about": "These values are gathered from the members' own records, and the series may have further members that aren't given here. A pair of members is compared in the methods that have both. The methods disagree on it if two put it in opposite orders, each by more than any stated margin, and it's otherwise too close to tell if one is within that margin. Signs are counted likewise. A percentage is null where the mean size is within the margin. Agreement between methods doesn't show that they're right.", "quantities": [{"quantity": "the barrier from the lowest earlier minimum on the surface to the saddle, in eV", "methods_and_checks": ["A model of a step in thermal atomic layer etching. Materials and reagents are varied systematically, so this pair needn't be a known or workable etch. A star marks what is bound to the surface. Each gas is the one written molecule, though some would condense or form dimers, as those of Al and Ga do strongly. Plane-wave PAW DFT on slabs in the DFT code, with no zero-point terms. A learned potential proposed the structures, r²SCAN+rVV10 converged them, and any other method is a single point on those. This sort of step hasn't been checked against measurements on surfaces. RPBE has no dispersion term, so can put a state that dispersion binds, as it does a large adsorbed molecule, far too high. The methods' agreement is therefore also counted without it. A search with twice the effort and another seed led DFT to a highest saddle or a product over 0.1 eV lower in 8 of 28 repeated cases (by up to 1.19 eV), and to another sort of outcome in 3. On bare oxides alone, it found a lower one in 4 of 7. Products in which the halogen has also taken the site of one of the surface's O weren't sought, so the series leave out the few that turned up. "], "members": [{"member": "BF₃", "note": "O* + BF₃ → O–BF₂* + F*. B goes to a bridging O of the same Hf atom. The B–O bond is already made at the path's start, so its saddle is only a later part's, and an earlier one may lie higher. Its own record lists a doubt. ", "r²SCAN+rVV10": 0.42, "HSE06-D3(BJ)": 0.43, "rev-vdW-DF2": 0.38, "RPBE": 0.3, "ωB97M-V": 0.45}, {"member": "CF₄", "note": "O* + CF₄ → O–CF₃* + F*. C goes to a bridging O of the same Hf atom.", "r²SCAN+rVV10": 2.0, "HSE06-D3(BJ)": 2.26, "rev-vdW-DF2": 1.84, "RPBE": 1.98, "ωB97M-V": 2.27}, {"member": "COF₂", "note": "O* + COF₂ → O–COF* + F*. C goes to a bridging O of the same Hf atom. A path with no barrier was found."}, {"member": "GeF₄", "note": "O* + GeF₄ → O–GeF₃* + F*. Ge goes to a bridging O of the same Hf atom. The Ge–O bond is already made at the path's start, so its saddle is only a later part's, and an earlier one may lie higher. Its own record lists a doubt.", "r²SCAN+rVV10": 0.16, "HSE06-D3(BJ)": 0.05, "rev-vdW-DF2": 0.0, "RPBE": -0.35, "ωB97M-V": 0.09}, {"member": "MoF₆", "note": "O* + MoF₆ → O–MoF₅* + F*. Mo goes to a bridging O of the same Hf atom. The Mo–O bond is already made at the path's start, and its forming may have a barrier. Its own record lists a doubt.", "r²SCAN+rVV10": 0.18, "HSE06-D3(BJ)": 0.19, "rev-vdW-DF2": 0.17, "RPBE": 0.22, "ωB97M-V": 0.17}, {"member": "NbF₅", "note": "O* + NbF₅ → O–NbF₄* + F*. Nb goes to a bridging O of the same Hf atom. The Nb–O bond is already made at the path's start, and its forming may have a barrier.", "r²SCAN+rVV10": 0.45, "HSE06-D3(BJ)": 0.46, "rev-vdW-DF2": 0.45, "RPBE": 0.45, "ωB97M-V": 0.49}, {"member": "SF₄", "note": "O* + SF₄ → O–SF₃* + F*. S goes to a bridging O of the same Hf atom. A path with no barrier was found."}, {"member": "SOF₂", "note": "O* + SOF₂ → O–SOF* + F*. S goes to a bridging O of the same Hf atom. The S–O bond forms before the path's start. DFT relaxed the hovering gas straight into that adduct.", "r²SCAN+rVV10": 0.02, "HSE06-D3(BJ)": 0.06, "rev-vdW-DF2": 0.01, "RPBE": 0.04, "ωB97M-V": 0.06}, {"member": "SiF₄", "note": "O* + SiF₄ → O–SiF₃* + F*. Si goes to a bridging O of the same Hf atom. The Si–O bond is already made at the path's start, so its saddle is only a later part's, and an earlier one may lie higher. Its own record lists a doubt.", "r²SCAN+rVV10": 0.12, "HSE06-D3(BJ)": 0.11, "rev-vdW-DF2": 0.08, "RPBE": -0.02, "ωB97M-V": 0.13}, {"member": "TaF₅", "note": "O* + TaF₅ → O–TaF₄* + F*. Ta goes to a bridging O that isn't bonded to that Hf atom. The Ta–O bond is already made at the path's start, and its forming may have a barrier. No path was converged up to one of its minima, so a higher saddle may lie there. Its own record lists a doubt.", "r²SCAN+rVV10": 0.58, "HSE06-D3(BJ)": 0.69, "rev-vdW-DF2": 0.69, "RPBE": 1.06, "ωB97M-V": 0.64}, {"member": "TiF₄", "note": "O* + TiF₄ → O–TiF₃* + F*. Ti goes to a bridging O of the same Hf atom. The Ti–O bond is already made at the path's start, and its forming may have a barrier. Its own record lists a doubt. It counts from the gas bound at another site.", "r²SCAN+rVV10": 0.35, "HSE06-D3(BJ)": 0.27, "rev-vdW-DF2": 0.24, "RPBE": -0.06, "ωB97M-V": 0.33}, {"member": "WOF₄", "note": "O* + WOF₄ → O–WOF₃* + F*. W goes to a bridging O of the same Hf atom. The W–O bond is already made at the path's start, and its forming may have a barrier. Only a part of the step has a saddle."}], "agreement": {"margin": 0.03, "all methods but RPBE": {"on_each_member's_sign": {"agree": 7, "disagree": 0, "too_close_to_tell": 2}, "on_each_pair's_order": {"agree": 32, "disagree": 1, "too_close_to_tell": 3}}, "all methods": {"on_each_member's_sign": {"agree": 5, "disagree": 2, "too_close_to_tell": 2}, "on_each_pair's_order": {"agree": 28, "disagree": 6, "too_close_to_tell": 2}}, "HSE06-D3(BJ) against r²SCAN+rVV10": {"on_each_member's_sign": {"agree": 8, "disagree": 0, "too_close_to_tell": 1}, "on_each_pair's_order": {"agree": 32, "disagree": 1, "too_close_to_tell": 3}, "mean_difference": 0.0267, "mean_absolute_difference_as_percent_of_the_mean_size": 15.0, "mean_absolute_difference_in_changes_between_members_as_percent_of_their_mean_size": 21.2}, "rev-vdW-DF2 against r²SCAN+rVV10": {"on_each_member's_sign": {"agree": 7, "disagree": 0, "too_close_to_tell": 2}, "on_each_pair's_order": {"agree": 32, "disagree": 1, "too_close_to_tell": 3}, "mean_difference": -0.0467, "mean_absolute_difference_as_percent_of_the_mean_size": 15.0, "mean_absolute_difference_in_changes_between_members_as_percent_of_their_mean_size": 17.7}, "ωB97M-V against r²SCAN+rVV10": {"on_each_member's_sign": {"agree": 8, "disagree": 0, "too_close_to_tell": 1}, "on_each_pair's_order": {"agree": 32, "disagree": 1, "too_close_to_tell": 3}, "mean_difference": 0.0389, "mean_absolute_difference_as_percent_of_the_mean_size": 12.9, "mean_absolute_difference_in_changes_between_members_as_percent_of_their_mean_size": 17.1}, "RPBE against r²SCAN+rVV10": {"on_each_member's_sign": {"agree": 5, "disagree": 2, "too_close_to_tell": 2}, "on_each_pair's_order": {"agree": 28, "disagree": 6, "too_close_to_tell": 2}, "mean_difference": -0.0733, "mean_absolute_difference_as_percent_of_the_mean_size": 40.7, "mean_absolute_difference_in_changes_between_members_as_percent_of_their_mean_size": 56.8}}}, {"quantity": "the largest rise on the whole way from the reactants to the products, any desorption included, in eV", "methods_and_checks": ["A model of a step in thermal atomic layer etching. Materials and reagents are varied systematically, so this pair needn't be a known or workable etch. A star marks what is bound to the surface. Each gas is the one written molecule, though some would condense or form dimers, as those of Al and Ga do strongly. Plane-wave PAW DFT on slabs in the DFT code, with no zero-point terms. A learned potential proposed the structures, r²SCAN+rVV10 converged them, and any other method is a single point on those. This sort of step hasn't been checked against measurements on surfaces. RPBE has no dispersion term, so can put a state that dispersion binds, as it does a large adsorbed molecule, far too high. The methods' agreement is therefore also counted without it. A search with twice the effort and another seed led DFT to a highest saddle or a product over 0.1 eV lower in 8 of 28 repeated cases (by up to 1.19 eV), and to another sort of outcome in 3. On bare oxides alone, it found a lower one in 4 of 7. Products in which the halogen has also taken the site of one of the surface's O weren't sought, so the series leave out the few that turned up. "], "members": [{"member": "BF₃", "note": "O* + BF₃ → O–BF₂* + F*. B goes to a bridging O of the same Hf atom. The B–O bond is already made at the path's start, so its saddle is only a later part's, and an earlier one may lie higher. Its own record lists a doubt. ", "r²SCAN+rVV10": 0.42, "HSE06-D3(BJ)": 0.43, "rev-vdW-DF2": 0.38, "RPBE": 0.3, "ωB97M-V": 0.45}, {"member": "CF₄", "note": "O* + CF₄ → O–CF₃* + F*. C goes to a bridging O of the same Hf atom.", "r²SCAN+rVV10": 2.0, "HSE06-D3(BJ)": 2.26, "rev-vdW-DF2": 1.84, "RPBE": 2.26, "ωB97M-V": 2.27}, {"member": "COF₂", "note": "O* + COF₂ → O–COF* + F*. C goes to a bridging O of the same Hf atom. A path with no barrier was found. The rise from the adsorbed complex is unknown."}, {"member": "GeF₄", "note": "O* + GeF₄ → O–GeF₃* + F*. Ge goes to a bridging O of the same Hf atom. The Ge–O bond is already made at the path's start, so its saddle is only a later part's, and an earlier one may lie higher. Its own record lists a doubt.", "r²SCAN+rVV10": 0.16, "HSE06-D3(BJ)": 0.05, "rev-vdW-DF2": 0.0, "RPBE": 0.02, "ωB97M-V": 0.09}, {"member": "MoF₆", "note": "O* + MoF₆ → O–MoF₅* + F*. Mo goes to a bridging O of the same Hf atom. The Mo–O bond is already made at the path's start, and its forming may have a barrier. Its own record lists a doubt.", "r²SCAN+rVV10": 0.18, "HSE06-D3(BJ)": 0.19, "rev-vdW-DF2": 0.17, "RPBE": 0.22, "ωB97M-V": 0.17}, {"member": "NbF₅", "note": "O* + NbF₅ → O–NbF₄* + F*. Nb goes to a bridging O of the same Hf atom. The Nb–O bond is already made at the path's start, and its forming may have a barrier.", "r²SCAN+rVV10": 0.45, "HSE06-D3(BJ)": 0.46, "rev-vdW-DF2": 0.45, "RPBE": 0.45, "ωB97M-V": 0.49}, {"member": "SF₄", "note": "No reliable value was found."}, {"member": "SOF₂", "note": "O* + SOF₂ → O–SOF* + F*. S goes to a bridging O of the same Hf atom. The S–O bond forms before the path's start. DFT relaxed the hovering gas straight into that adduct.", "r²SCAN+rVV10": 0.02, "HSE06-D3(BJ)": 0.06, "rev-vdW-DF2": 0.01, "RPBE": 0.18, "ωB97M-V": 0.06}, {"member": "SiF₄", "note": "O* + SiF₄ → O–SiF₃* + F*. Si goes to a bridging O of the same Hf atom. The Si–O bond is already made at the path's start, so its saddle is only a later part's, and an earlier one may lie higher. Its own record lists a doubt.", "r²SCAN+rVV10": 0.12, "HSE06-D3(BJ)": 0.11, "rev-vdW-DF2": 0.08, "RPBE": -0.02, "ωB97M-V": 0.13}, {"member": "TaF₅", "note": "O* + TaF₅ → O–TaF₄* + F*. Ta goes to a bridging O that isn't bonded to that Hf atom. The Ta–O bond is already made at the path's start, and its forming may have a barrier. No path was converged up to one of its minima, so a higher saddle may lie there. Its own record lists a doubt.", "r²SCAN+rVV10": 0.58, "HSE06-D3(BJ)": 0.69, "rev-vdW-DF2": 0.69, "RPBE": 1.06, "ωB97M-V": 0.64}, {"member": "TiF₄", "note": "O* + TiF₄ → O–TiF₃* + F*. Ti goes to a bridging O of the same Hf atom. The Ti–O bond is already made at the path's start, and its forming may have a barrier. Its own record lists a doubt. It counts from the gas bound at another site.", "r²SCAN+rVV10": 0.35, "HSE06-D3(BJ)": 0.27, "rev-vdW-DF2": 0.24, "RPBE": 0.07, "ωB97M-V": 0.33}, {"member": "WOF₄", "note": "O* + WOF₄ → O–WOF₃* + F*. W goes to a bridging O of the same Hf atom. The W–O bond is already made at the path's start, and its forming may have a barrier. Only a part of the step has a saddle, so this path may rise further. HSE06-D3(BJ) is less sure here. Its own record lists a doubt. Its saddle is very loose, or another motion's.", "r²SCAN+rVV10": 0.44, "HSE06-D3(BJ)": 0.49, "rev-vdW-DF2": 0.44, "RPBE": 0.57, "ωB97M-V": 0.54}], "agreement": {"margin": 0.03, "all methods but RPBE": {"on_each_member's_sign": {"agree": 8, "disagree": 0, "too_close_to_tell": 2}, "on_each_pair's_order": {"agree": 39, "disagree": 1, "too_close_to_tell": 5}}, "all methods": {"on_each_member's_sign": {"agree": 7, "disagree": 0, "too_close_to_tell": 3}, "on_each_pair's_order": {"agree": 36, "disagree": 5, "too_close_to_tell": 4}}, "HSE06-D3(BJ) against r²SCAN+rVV10": {"on_each_member's_sign": {"agree": 9, "disagree": 0, "too_close_to_tell": 1}, "on_each_pair's_order": {"agree": 39, "disagree": 1, "too_close_to_tell": 5}, "mean_difference": 0.029, "mean_absolute_difference_as_percent_of_the_mean_size": 14.6, "mean_absolute_difference_in_changes_between_members_as_percent_of_their_mean_size": 21.6}, "rev-vdW-DF2 against r²SCAN+rVV10": {"on_each_member's_sign": {"agree": 8, "disagree": 0, "too_close_to_tell": 2}, "on_each_pair's_order": {"agree": 39, "disagree": 1, "too_close_to_tell": 5}, "mean_difference": -0.042, "mean_absolute_difference_as_percent_of_the_mean_size": 13.6, "mean_absolute_difference_in_changes_between_members_as_percent_of_their_mean_size": 18.1}, "ωB97M-V against r²SCAN+rVV10": {"on_each_member's_sign": {"agree": 9, "disagree": 0, "too_close_to_tell": 1}, "on_each_pair's_order": {"agree": 39, "disagree": 1, "too_close_to_tell": 5}, "mean_difference": 0.045, "mean_absolute_difference_as_percent_of_the_mean_size": 13.8, "mean_absolute_difference_in_changes_between_members_as_percent_of_their_mean_size": 18.6}, "RPBE against r²SCAN+rVV10": {"on_each_member's_sign": {"agree": 7, "disagree": 0, "too_close_to_tell": 3}, "on_each_pair's_order": {"agree": 37, "disagree": 4, "too_close_to_tell": 4}, "mean_difference": 0.039, "mean_absolute_difference_as_percent_of_the_mean_size": 37.1, "mean_absolute_difference_in_changes_between_members_as_percent_of_their_mean_size": 51.1}}}, {"quantity": "the saddle's energy from the gas, in eV", "methods_and_checks": ["A model of a step in thermal atomic layer etching. Materials and reagents are varied systematically, so this pair needn't be a known or workable etch. A star marks what is bound to the surface. Each gas is the one written molecule, though some would condense or form dimers, as those of Al and Ga do strongly. Plane-wave PAW DFT on slabs in the DFT code, with no zero-point terms. A learned potential proposed the structures, r²SCAN+rVV10 converged them, and any other method is a single point on those. This sort of step hasn't been checked against measurements on surfaces. RPBE has no dispersion term, so can put a state that dispersion binds, as it does a large adsorbed molecule, far too high. The methods' agreement is therefore also counted without it. A search with twice the effort and another seed led DFT to a highest saddle or a product over 0.1 eV lower in 8 of 28 repeated cases (by up to 1.19 eV), and to another sort of outcome in 3. On bare oxides alone, it found a lower one in 4 of 7. Products in which the halogen has also taken the site of one of the surface's O weren't sought, so the series leave out the few that turned up. "], "members": [{"member": "BF₃", "note": "O* + BF₃ → O–BF₂* + F*. B goes to a bridging O of the same Hf atom. The B–O bond is already made at the path's start, so its saddle is only a later part's, and an earlier one may lie higher. Its own record lists a doubt. ", "r²SCAN+rVV10": -2.14, "HSE06-D3(BJ)": -2.0, "rev-vdW-DF2": -1.76, "RPBE": -0.92, "ωB97M-V": -2.17}, {"member": "CF₄", "note": "O* + CF₄ → O–CF₃* + F*. C goes to a bridging O of the same Hf atom.", "r²SCAN+rVV10": 1.57, "HSE06-D3(BJ)": 1.98, "rev-vdW-DF2": 1.58, "RPBE": 2.26, "ωB97M-V": 1.85}, {"member": "COF₂", "note": "O* + COF₂ → O–COF* + F*. C goes to a bridging O of the same Hf atom. A path with no barrier was found."}, {"member": "GeF₄", "note": "O* + GeF₄ → O–GeF₃* + F*. Ge goes to a bridging O of the same Hf atom. The Ge–O bond is already made at the path's start, so its saddle is only a later part's, and an earlier one may lie higher. Its own record lists a doubt.", "r²SCAN+rVV10": -2.73, "HSE06-D3(BJ)": -2.62, "rev-vdW-DF2": -2.26, "RPBE": -1.15, "ωB97M-V": -2.76}, {"member": "MoF₆", "note": "O* + MoF₆ → O–MoF₅* + F*. Mo goes to a bridging O of the same Hf atom. The Mo–O bond is already made at the path's start, and its forming may have a barrier. Its own record lists a doubt.", "r²SCAN+rVV10": -2.65, "HSE06-D3(BJ)": -2.58, "rev-vdW-DF2": -2.05, "RPBE": -0.72, "ωB97M-V": -2.72}, {"member": "NbF₅", "note": "O* + NbF₅ → O–NbF₄* + F*. Nb goes to a bridging O of the same Hf atom. The Nb–O bond is already made at the path's start, and its forming may have a barrier.", "r²SCAN+rVV10": -3.05, "HSE06-D3(BJ)": -3.04, "rev-vdW-DF2": -2.5, "RPBE": -1.27, "ωB97M-V": -3.09}, {"member": "SF₄", "note": "O* + SF₄ → O–SF₃* + F*. S goes to a bridging O of the same Hf atom. A path with no barrier was found."}, {"member": "SOF₂", "note": "O* + SOF₂ → O–SOF* + F*. S goes to a bridging O of the same Hf atom. The S–O bond forms before the path's start. DFT relaxed the hovering gas straight into that adduct.", "r²SCAN+rVV10": -1.12, "HSE06-D3(BJ)": -0.96, "rev-vdW-DF2": -0.88, "RPBE": 0.18, "ωB97M-V": -1.0}, {"member": "SiF₄", "note": "O* + SiF₄ → O–SiF₃* + F*. Si goes to a bridging O of the same Hf atom. The Si–O bond is already made at the path's start, so its saddle is only a later part's, and an earlier one may lie higher. Its own record lists a doubt.", "r²SCAN+rVV10": -1.95, "HSE06-D3(BJ)": -1.89, "rev-vdW-DF2": -1.53, "RPBE": -0.5, "ωB97M-V": -2.0}, {"member": "TaF₅", "note": "O* + TaF₅ → O–TaF₄* + F*. Ta goes to a bridging O that isn't bonded to that Hf atom. The Ta–O bond is already made at the path's start, and its forming may have a barrier. No path was converged up to one of its minima, so a higher saddle may lie there. Its own record lists a doubt.", "r²SCAN+rVV10": -3.0, "HSE06-D3(BJ)": -2.88, "rev-vdW-DF2": -2.32, "RPBE": -0.74, "ωB97M-V": -3.03}, {"member": "TiF₄", "note": "O* + TiF₄ → O–TiF₃* + F*. Ti goes to a bridging O of the same Hf atom. The Ti–O bond is already made at the path's start, and its forming may have a barrier. Its own record lists a doubt.", "r²SCAN+rVV10": -2.76, "HSE06-D3(BJ)": -2.7, "rev-vdW-DF2": -2.16, "RPBE": -0.96, "ωB97M-V": -2.74}, {"member": "WOF₄", "note": "O* + WOF₄ → O–WOF₃* + F*. W goes to a bridging O of the same Hf atom. The W–O bond is already made at the path's start, and its forming may have a barrier. Only a part of the step has a saddle."}], "agreement": {"margin": 0.03, "all methods but RPBE": {"on_each_member's_sign": {"agree": 9, "disagree": 0}, "on_each_pair's_order": {"agree": 34, "disagree": 1, "too_close_to_tell": 1}}, "all methods": {"on_each_member's_sign": {"agree": 8, "disagree": 1}, "on_each_pair's_order": {"agree": 29, "disagree": 5, "too_close_to_tell": 2}}, "HSE06-D3(BJ) against r²SCAN+rVV10": {"on_each_member's_sign": {"agree": 9, "disagree": 0}, "on_each_pair's_order": {"agree": 35, "disagree": 0, "too_close_to_tell": 1}, "mean_difference": 0.127, "mean_absolute_difference_as_percent_of_the_mean_size": 5.4, "mean_absolute_difference_in_changes_between_members_as_percent_of_their_mean_size": 8.0}, "rev-vdW-DF2 against r²SCAN+rVV10": {"on_each_member's_sign": {"agree": 9, "disagree": 0}, "on_each_pair's_order": {"agree": 35, "disagree": 0, "too_close_to_tell": 1}, "mean_difference": 0.439, "mean_absolute_difference_as_percent_of_the_mean_size": 18.8, "mean_absolute_difference_in_changes_between_members_as_percent_of_their_mean_size": 16.4}, "ωB97M-V against r²SCAN+rVV10": {"on_each_member's_sign": {"agree": 9, "disagree": 0}, "on_each_pair's_order": {"agree": 34, "disagree": 0, "too_close_to_tell": 2}, "mean_difference": 0.0189, "mean_absolute_difference_as_percent_of_the_mean_size": 3.2, "mean_absolute_difference_in_changes_between_members_as_percent_of_their_mean_size": 7.7}, "RPBE against r²SCAN+rVV10": {"on_each_member's_sign": {"agree": 8, "disagree": 1}, "on_each_pair's_order": {"agree": 30, "disagree": 4, "too_close_to_tell": 2}, "mean_difference": 1.56, "mean_absolute_difference_as_percent_of_the_mean_size": 66.8, "mean_absolute_difference_in_changes_between_members_as_percent_of_their_mean_size": 37.0}}}, {"quantity": "the adsorption energy, in eV", "methods_and_checks": ["A model of a step in thermal atomic layer etching. Materials and reagents are varied systematically, so this pair needn't be a known or workable etch. A star marks what is bound to the surface. Each gas is the one written molecule, though some would condense or form dimers, as those of Al and Ga do strongly. Plane-wave PAW DFT on slabs in the DFT code, with no zero-point terms. A learned potential proposed the structures, r²SCAN+rVV10 converged them, and any other method is a single point on those. This sort of step hasn't been checked against measurements on surfaces. RPBE has no dispersion term, so can put a state that dispersion binds, as it does a large adsorbed molecule, far too high. The methods' agreement is therefore also counted without it. A search with twice the effort and another seed led DFT to a highest saddle or a product over 0.1 eV lower in 8 of 28 repeated cases (by up to 1.19 eV), and to another sort of outcome in 3. On bare oxides alone, it found a lower one in 4 of 7. Products in which the halogen has also taken the site of one of the surface's O weren't sought, so the series leave out the few that turned up. "], "members": [{"member": "BF₃", "note": "O* + BF₃ → O–BF₂* + F*. The gas is bound as an adduct, by its B to the surface's O. Its own record lists a doubt.", "r²SCAN+rVV10": -2.56, "HSE06-D3(BJ)": -2.43, "rev-vdW-DF2": -2.15, "RPBE": -1.23, "ωB97M-V": -2.62}, {"member": "CF₄", "note": "O* + CF₄ → O–CF₃* + F*.", "r²SCAN+rVV10": -0.43, "HSE06-D3(BJ)": -0.28, "rev-vdW-DF2": -0.25, "RPBE": 0.28, "ωB97M-V": -0.42}, {"member": "COF₂", "note": "No reliable value was found."}, {"member": "GeF₄", "note": "O* + GeF₄ → O–GeF₃* + F*. The gas is bound as an adduct, by its Ge to the surface's O. Its own record lists a doubt.", "r²SCAN+rVV10": -2.9, "HSE06-D3(BJ)": -2.67, "rev-vdW-DF2": -2.25, "RPBE": -0.8, "ωB97M-V": -2.85}, {"member": "MoF₆", "note": "O* + MoF₆ → O–MoF₅* + F*. The gas is bound as an adduct, by its Mo to the surface's O. A ligand has all but passed to the surface. Its own record lists a doubt.", "r²SCAN+rVV10": -2.83, "HSE06-D3(BJ)": -2.78, "rev-vdW-DF2": -2.22, "RPBE": -0.94, "ωB97M-V": -2.9}, {"member": "NbF₅", "note": "O* + NbF₅ → O–NbF₄* + F*. The gas is bound as an adduct, by its Nb to the surface's O.", "r²SCAN+rVV10": -3.5, "HSE06-D3(BJ)": -3.5, "rev-vdW-DF2": -2.95, "RPBE": -1.73, "ωB97M-V": -3.58}, {"member": "SOF₂", "note": "O* + SOF₂ → O–SOF* + F*. The gas is bound as an adduct, by its S to the surface's O.", "r²SCAN+rVV10": -1.14, "HSE06-D3(BJ)": -1.02, "rev-vdW-DF2": -0.89, "RPBE": 0.14, "ωB97M-V": -1.06}, {"member": "SiF₄", "note": "O* + SiF₄ → O–SiF₃* + F*. The gas is bound as an adduct, by its Si to the surface's O. Its own record lists a doubt.", "r²SCAN+rVV10": -2.07, "HSE06-D3(BJ)": -2.0, "rev-vdW-DF2": -1.61, "RPBE": -0.49, "ωB97M-V": -2.14}, {"member": "TaF₅", "note": "O* + TaF₅ → O–TaF₄* + F*. The gas is bound as an adduct, by its Ta to the surface's O. Its own record lists a doubt.", "r²SCAN+rVV10": -3.58, "HSE06-D3(BJ)": -3.57, "rev-vdW-DF2": -3.01, "RPBE": -1.8, "ωB97M-V": -3.67}, {"member": "TiF₄", "note": "O* + TiF₄ → O–TiF₃* + F*. The gas is bound as an adduct, by its Ti to the surface's O. Its own record lists a doubt.", "r²SCAN+rVV10": -3.11, "HSE06-D3(BJ)": -2.98, "rev-vdW-DF2": -2.4, "RPBE": -0.9, "ωB97M-V": -3.08}, {"member": "WOF₄", "note": "O* + WOF₄ → O–WOF₃* + F*. The gas is bound as an adduct, by its W to the surface's O. Its own record lists a doubt.", "r²SCAN+rVV10": -3.34, "HSE06-D3(BJ)": -3.33, "rev-vdW-DF2": -2.8, "RPBE": -1.58, "ωB97M-V": -3.42}], "agreement": {"margin": 0.03, "all methods but RPBE": {"on_each_member's_sign": {"agree": 10, "disagree": 0}, "on_each_pair's_order": {"agree": 44, "disagree": 1}}, "all methods": {"on_each_member's_sign": {"agree": 8, "disagree": 2}, "on_each_pair's_order": {"agree": 40, "disagree": 5}}, "HSE06-D3(BJ) against r²SCAN+rVV10": {"on_each_member's_sign": {"agree": 10, "disagree": 0}, "on_each_pair's_order": {"agree": 44, "disagree": 1}, "mean_difference": 0.09, "mean_absolute_difference_as_percent_of_the_mean_size": 3.5, "mean_absolute_difference_in_changes_between_members_as_percent_of_their_mean_size": 7.4}, "rev-vdW-DF2 against r²SCAN+rVV10": {"on_each_member's_sign": {"agree": 10, "disagree": 0}, "on_each_pair's_order": {"agree": 44, "disagree": 0, "too_close_to_tell": 1}, "mean_difference": 0.493, "mean_absolute_difference_as_percent_of_the_mean_size": 19.4, "mean_absolute_difference_in_changes_between_members_as_percent_of_their_mean_size": 16.8}, "ωB97M-V against r²SCAN+rVV10": {"on_each_member's_sign": {"agree": 10, "disagree": 0}, "on_each_pair's_order": {"agree": 44, "disagree": 1}, "mean_difference": -0.028, "mean_absolute_difference_as_percent_of_the_mean_size": 2.4, "mean_absolute_difference_in_changes_between_members_as_percent_of_their_mean_size": 6.1}, "RPBE against r²SCAN+rVV10": {"on_each_member's_sign": {"agree": 8, "disagree": 2}, "on_each_pair's_order": {"agree": 40, "disagree": 5}, "mean_difference": 1.64, "mean_absolute_difference_as_percent_of_the_mean_size": 64.5, "mean_absolute_difference_in_changes_between_members_as_percent_of_their_mean_size": 42.8}}}, {"quantity": "the reaction energy, in eV", "methods_and_checks": ["A model of a step in thermal atomic layer etching. Materials and reagents are varied systematically, so this pair needn't be a known or workable etch. A star marks what is bound to the surface. Each gas is the one written molecule, though some would condense or form dimers, as those of Al and Ga do strongly. Plane-wave PAW DFT on slabs in the DFT code, with no zero-point terms. A learned potential proposed the structures, r²SCAN+rVV10 converged them, and any other method is a single point on those. This sort of step hasn't been checked against measurements on surfaces. RPBE has no dispersion term, so can put a state that dispersion binds, as it does a large adsorbed molecule, far too high. The methods' agreement is therefore also counted without it. A search with twice the effort and another seed led DFT to a highest saddle or a product over 0.1 eV lower in 8 of 28 repeated cases (by up to 1.19 eV), and to another sort of outcome in 3. On bare oxides alone, it found a lower one in 4 of 7. Products in which the halogen has also taken the site of one of the surface's O weren't sought, so the series leave out the few that turned up. "], "members": [{"member": "BF₃", "note": "O* + BF₃ → O–BF₂* + F*. It's to the lowest product that was found, and not the path's own. In that product the ligand is mainly on another metal atom than the reacting one. Its own record lists a doubt. r²SCAN+rVV10 chose that product, and in RPBE the path's own is lower.", "r²SCAN+rVV10": -2.37, "HSE06-D3(BJ)": -2.18, "rev-vdW-DF2": -1.92, "ωB97M-V": -2.42}, {"member": "CF₄", "note": "O* + CF₄ → O–CF₃* + F*. It's to the lowest product that was found, and not the path's own. In that product the ligand is mainly on another metal atom than the reacting one.", "r²SCAN+rVV10": -2.68, "HSE06-D3(BJ)": -2.42, "rev-vdW-DF2": -2.33, "RPBE": -1.38, "ωB97M-V": -2.74}, {"member": "COF₂", "note": "O* + COF₂ → O–COF* + F*. ", "r²SCAN+rVV10": -3.14, "HSE06-D3(BJ)": -3.0, "rev-vdW-DF2": -2.72, "RPBE": -1.79, "ωB97M-V": -3.14}, {"member": "GeF₄", "note": "O* + GeF₄ → O–GeF₃* + F*. It's to the lowest product that was found, and not the path's own. In that product the ligand is mainly on another metal atom than the reacting one. Its own record lists a doubt.", "r²SCAN+rVV10": -3.27, "HSE06-D3(BJ)": -3.07, "rev-vdW-DF2": -2.61, "RPBE": -1.17, "ωB97M-V": -3.23}, {"member": "MoF₆", "note": "O* + MoF₆ → O–MoF₅* + F*. In its lowest product the halogen has also taken the site of an O, so its value isn't this step's alone."}, {"member": "NbF₅", "note": "O* + NbF₅ → O–NbF₄* + F*. It's to the lowest product that was found, and not the path's own.", "r²SCAN+rVV10": -3.91, "HSE06-D3(BJ)": -3.8, "rev-vdW-DF2": -3.2, "RPBE": -1.66, "ωB97M-V": -3.95}, {"member": "SF₄", "note": "O* + SF₄ → O–SF₃* + F*. It's to the lowest product that was found, and not the path's own. In that product the ligand is mainly on another metal atom than the reacting one. Its own record lists a doubt.", "r²SCAN+rVV10": -3.08, "HSE06-D3(BJ)": -2.86, "rev-vdW-DF2": -2.61, "RPBE": -1.42, "ωB97M-V": -2.91}, {"member": "SOF₂", "note": "O* + SOF₂ → O–SOF* + F*. It's to the product of this one path. ", "r²SCAN+rVV10": -2.72, "HSE06-D3(BJ)": -2.7, "rev-vdW-DF2": -2.26, "RPBE": -1.21, "ωB97M-V": -2.76}, {"member": "SiF₄", "note": "O* + SiF₄ → O–SiF₃* + F*. It's to the lowest product that was found, and not the path's own. In that product the ligand is mainly on another metal atom than the reacting one. Its own record lists a doubt.", "r²SCAN+rVV10": -2.41, "HSE06-D3(BJ)": -2.27, "rev-vdW-DF2": -1.98, "RPBE": -0.89, "ωB97M-V": -2.5}, {"member": "TaF₅", "note": "O* + TaF₅ → O–TaF₄* + F*. It's to the lowest product that was found, and not the path's own. In that product the ligand is mainly on another metal atom than the reacting one. Its own record lists a doubt.", "r²SCAN+rVV10": -4.12, "HSE06-D3(BJ)": -4.08, "rev-vdW-DF2": -3.36, "RPBE": -1.81, "ωB97M-V": -4.1}, {"member": "TiF₄", "note": "O* + TiF₄ → O–TiF₃* + F*. It's to the lowest product that was found, and not the path's own. Its own record lists a doubt. r²SCAN+rVV10 chose that product, and in RPBE the path's own is lower.", "r²SCAN+rVV10": -3.01, "HSE06-D3(BJ)": -2.86, "rev-vdW-DF2": -2.32, "RPBE": -0.8, "ωB97M-V": -2.98}, {"member": "WOF₄", "note": "O* + WOF₄ → O–WOF₃* + F*. It's to the lowest product that was found, and not the path's own. In that product the ligand is mainly on another metal atom than the reacting one. Its own record lists a doubt.", "r²SCAN+rVV10": -3.22, "HSE06-D3(BJ)": -3.12, "rev-vdW-DF2": -2.6, "RPBE": -1.15, "ωB97M-V": -3.3}]}]}